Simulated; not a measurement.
{"formula": "Ra3Ti2S7", "space_group": "I4/mmm", "property": "effective masses", "method": {"name": "r²SCAN+rVV10 without spin–orbit coupling or phonons, as the bare bands' conductivity masses, averaged over each edge's carriers at 300 K", "program": "The DFT code and BoltzTraP2 26.3.1"}, "notes": ["A carrier's mass is the harmonic mean over directions.", "The distance to the next band is the least at one k-point, among the states within 0.1 eV of the edge.", "Values are capped at 50 mₑ. A heavier mass is only rough, and the interpolation's noise can make it far too light.", "Coordinates of k are in the reciprocal axes of the conventional cell.", "The remaining notes are on the crystal's structure and ground state.", "Nearly all the compounds of Ra from which the hull is built are copies of like elements' compounds, so a missing competing phase is likelier than usual."], "caution": "Some of these results are doubtful; see the notes after them.", "values": {"electron_mass_mₑ": 0.25, "electron_masses_by_direction_mₑ": {"in the ab plane": 0.17, "along c": "over 50"}, "electron_density_of_states_mass_mₑ": 0.75, "effective_density_of_conduction_states_at_300_K_per_cm3": 1.6e+19, "conduction_bottom_at": "Γ", "distance_to_the_next_conduction_band_eV": 0.01, "hole_mass_mₑ": 0.83, "hole_masses_by_direction_mₑ": {"in the ab plane": 0.57, "along c": 15}, "hole_density_of_states_mass_mₑ": 1.8, "effective_density_of_valence_states_at_300_K_per_cm3": 6e+19, "valence_top_at": "zone-boundary point k = (0.5, 0.5, 0.5)", "distance_to_the_next_valence_band_eV": 0.0}, "structure": {"cell": {"a": 4.823, "c": 25.694}, "sites": [["Ra", "2a", 0, 0, 0], ["Ra", "4e", 0, 0, 0.1818], ["Ti", "4e", 0, 0, 0.403], ["S", "2b", 0, 0, 0.5], ["S", "4e", 0, 0, 0.3081], ["S", "8g", 0, 0.5, 0.0943]], "relaxed_in": "r²SCAN+rVV10", "starting_structure": "a guess, made by putting other elements into another crystal's structure, with its cell estimated from like compounds, by learned potentials and a fit to DFT's volumes"}, "ground_state": {"method": "r²SCAN+rVV10", "program": "dft", "energy_above_hull_meV_per_atom": 42, "magnetic_order": "none"}, "notes_on_the_results": {"notes": ["Electrons, whose edge lies at Γ: 0.17 mₑ in the ab plane and 2800 along c, with a harmonic mean of 0.25. Their density-of-states mass, with all bands and valleys, is 0.75 mₑ. At the edge's own wavevector, the next band lies 0.03 eV higher. Among the states within 0.1 eV of the edge, that vertical distance falls to about 0.01 eV.", "HSE06 puts the valence top at zone-boundary point k = (0.5, 0.5, 0), so the holes' masses may differ from these.", "The gap of these bands, 0.15 eV, is well under HSE06's with spin–orbit coupling, 0.63, so a light band's mass is probably too light.", "The remaining notes are on the crystal's structure and ground state.", "In r²SCAN+rVV10, a gap as narrow as this crystal's is often half the real one, or less."], "on_the_method": {"known_error": "These bands' gap is far from HSE06's, which our tests don't cover, and a light band's mass can then be off by a factor of two or more."}}, "run_times": {"this_property": ["r²SCAN+rVV10 single point with band energies, 6 runs (12 atoms, 100 k-points): from 14 s (bands at 30 k-points) to 50 s (bands at 320 k-points) on 16 vCPUs (Intel Xeon), summing to 3.2 min.", "r²SCAN+rVV10 single point with band energies (12 atoms, 100 k-points, bands at 2 k-points): 35 s on 4 vCPUs (Intel Xeon).", "BoltzTraP2, band interpolation and Boltzmann transport (12 atoms, 6 bands, 472 irreducible k-points): 12 s on 4 vCPUs (AMD EPYC).", "Together these used 54 vCPU-minutes."]}}